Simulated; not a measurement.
{"formula": "Ba3VBS7", "space_group": "Pnma", "property": "band gap", "method": {"name": "HSE06, without phonons or spin–orbit coupling, but for the values that name the coupling", "program": "dft", "known_error": "We have no test on such crystals, and in our tests on other compounds of early transition metals HSE06 was usually wider than the measured gap, mostly an edge of absorption, by 0.4 to 1.0 eV."}, "notes": ["HSE06's band edges were sought on its k-mesh, at points where the ground state's bands lie at or near their edges, and where its own levels pointed to a narrower gap. So a place that symmetry doesn't fix is usually taken from those bands, and is only rough.", "Coordinates of k are in the reciprocal axes of the conventional cell."], "values": {"band_gap_eV": 2.24, "gap_type": "indirect, but nearly direct", "valence_top_at": "near k = (0.17, 0, 0)", "conduction_bottom_at": "zone-boundary point k = (0.5, 0, 0.5)", "least_direct_gap_eV": 2.26, "least_direct_gap_at": "near k = (0.33, 0, 0)", "band_gap_with_spin_orbit_eV": 2.24}, "structure": {"cell": {"a": 8.863, "b": 6.599, "c": 21.167}, "sites": [["Ba", "4c", 0.0075, 0.25, 0.1037], ["Ba", "4c", 0.412, 0.25, 0.7751], ["Ba", "4c", 0.4911, 0.25, 0.0774], ["V", "4c", 0.2373, 0.25, 0.9424], ["B", "4c", 0.2621, 0.25, 0.2258], ["S", "4c", 0.0953, 0.25, 0.8604], ["S", "4c", 0.2076, 0.25, 0.3091], ["S", "4c", 0.4744, 0.25, 0.9197], ["S", "8d", 0.2038, 0.5084, 1.0005], ["S", "8d", 0.2189, 0.5159, 0.6815]], "relaxed_in": "r²SCAN+rVV10", "starting_structure": "a guess, made by putting other elements into another crystal's structure, and relaxing or resizing it with learned potentials"}, "ground_state": {"method": "r²SCAN+rVV10", "program": "dft", "energy_above_hull_meV_per_atom": 0, "band_gap_eV": 1.47, "magnetic_order": "none"}, "notes_on_the_results": {"notes": ["At their nearest, the two edges' k-points lie 0.28 Å⁻¹ apart.", "Spin–orbit coupling doesn't change the gap in r²SCAN on this structure, and so is taken not to change HSE06's."]}, "run_times": {"this_property": ["HSE06 single point with band energies (48 atoms, 6 k-points, bands at 8 k-points): 61 s on 32 vCPUs (AMD EPYC).", "r²SCAN single point (48 atoms, 8 k-points): 32 s on 4 vCPUs (AMD EPYC).", "r²SCAN single point (48 atoms, 40 k-points): 21 s on 16 vCPUs (AMD EPYC).", "r²SCAN single point with band energies, 2 runs (48 atoms, 8 k-points): 25 s (bands at 22 k-points) and 35 s (bands at 34 k-points) on 16 vCPUs (AMD EPYC).", "r²SCAN+SOC single point with band energies (48 atoms, 8 k-points, with a search for the band edges over many further k-points): 65 s on 16 vCPUs (AMD EPYC).", "Together these used 74 vCPU-minutes.", "Of these, the runs added for a study of the band edges with spin–orbit coupling (methods run: r²SCAN, r²SCAN+SOC) used 41 vCPU-minutes.", "A calculation may also rest on runs that weren't added for it."]}}